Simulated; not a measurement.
{"series": "Adsorption of W(CO)6 on β-Ga₂O₃(010)", "what_changes": "how the surface is ended", "about": "These values are gathered from the members' own records, and the series may have further members that aren't given here. A pair of members is compared in the methods that have both. The methods disagree on it if two put it in opposite orders, each by more than any stated margin, and it's otherwise too close to tell if one is within that margin. Signs are counted likewise. A percentage is null where the mean size is within the margin. Agreement between methods doesn't show that they're right.", "quantities": [{"quantity": "adsorption energy, in eV", "methods_and_checks": ["Plane-wave PAW DFT, with one adsorbate in a periodic slab's cell. A learned potential proposed the poses, r²SCAN+rVV10 relaxed the best, and the other functionals took its lowest structure, which they relaxed again on metals and left as it was elsewhere, so another form may be lower in them. Each value is for the lowest structure found in which the adsorbate stays whole, counted from the clean slab and the free adsorbate, and is negative for binding. A member that reacted in every start, or in effect in its lowest structure, is missing. Reactions weren't searched for and no barrier was calculated, so a member with no remark on a lower product may be only metastable too. Members can also differ in their cell, as each one's coverage shows, and unlike surfaces in their slab's thickness and in how fully they're ended."], "members": [{"member": "bare β-Ga₂O₃(010)", "note": "0.7 per nm²; W bonded to the surface's Ga at 2.75 Å; counted from a metastable form of the clean slab; its class is unchecked against measurements", "r²SCAN+rVV10": -1.73, "rev-vdW-DF2": -1.16, "RPBE-D3": -0.71, "HSE06-D3": -1.73, "ωB97M-V": -1.79}, {"member": "fluorinated β-Ga₂O₃(010), with 2.9 terminal F and 8.7 bridging F per nm²", "note": "0.7 per nm²; O partly bonded to the surface's Ga at 2.35 Å; counted from a metastable form of the clean slab; its class is unchecked against measurements", "r²SCAN+rVV10": -1.1, "rev-vdW-DF2": -0.74, "RPBE-D3": -0.54, "HSE06-D3": -0.95, "ωB97M-V": -1.1}, {"member": "hydroxylated β-Ga₂O₃(010), with 5.8 terminal OH and 5.8 bridging OH per nm²", "note": "0.7 per nm²; hydrogen-bonded; counted from a metastable form of the clean slab; its class is unchecked against measurements", "r²SCAN+rVV10": -0.78, "rev-vdW-DF2": -0.53, "RPBE-D3": -0.62, "HSE06-D3": -0.76, "ωB97M-V": -0.8}], "agreement": {"margin": 0.05, "all methods": {"on_each_member's_sign": {"agree": 3, "disagree": 0}, "on_each_pair's_order": {"agree": 2, "disagree": 1}}, "rev-vdW-DF2 against r²SCAN+rVV10": {"on_each_member's_sign": {"agree": 3, "disagree": 0}, "on_each_pair's_order": {"agree": 3, "disagree": 0}, "mean_difference": 0.393, "mean_absolute_difference_as_percent_of_the_mean_size": 32.7, "mean_absolute_difference_in_changes_between_members_as_percent_of_their_mean_size": 33.7}, "RPBE-D3 against r²SCAN+rVV10": {"on_each_member's_sign": {"agree": 3, "disagree": 0}, "on_each_pair's_order": {"agree": 2, "disagree": 1}, "mean_difference": 0.58, "mean_absolute_difference_as_percent_of_the_mean_size": 48.2, "mean_absolute_difference_in_changes_between_members_as_percent_of_their_mean_size": 90.5}, "HSE06-D3 against r²SCAN+rVV10": {"on_each_member's_sign": {"agree": 3, "disagree": 0}, "on_each_pair's_order": {"agree": 3, "disagree": 0}, "mean_difference": 0.0567, "mean_absolute_difference_as_percent_of_the_mean_size": 4.7, "mean_absolute_difference_in_changes_between_members_as_percent_of_their_mean_size": 15.8}, "ωB97M-V against r²SCAN+rVV10": {"on_each_member's_sign": {"agree": 3, "disagree": 0}, "on_each_pair's_order": {"agree": 3, "disagree": 0}, "mean_difference": -0.0267, "mean_absolute_difference_as_percent_of_the_mean_size": 2.2, "mean_absolute_difference_in_changes_between_members_as_percent_of_their_mean_size": 6.3}}}]}